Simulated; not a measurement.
{"formula": "Ra2LaCu2TaO8", "space_group": "P4/mmm", "property": "magnetic ground state among collinear orders", "method": {"name": "r²SCAN", "program": "dft", "known_error": "On insulators without a U in our tests, it told rightly whether a magnet has a net moment or is an antiferromagnet in 124 of 135, missed measured ordered moments by 0.4 μB on average, and gave an order to 9 of 22 that really have none."}, "notes": ["The moments are spins alone, and a site's is that within a sphere whose radius is about 0.4 of its atom's shortest bond.", "The values with spin–orbit coupling rest on a further run, with no atom moved and the spins started along c. All the others leave it out.", "Nearly all the compounds of Ra from which the hull is built are copies of like elements' compounds, so a missing competing phase is likelier than usual."], "caution": "Some of these results are doubtful; see the notes after them.", "values": {"magnetic_order": "antiferromagnetic", "kind_of_order_is_decided_in_this_method": true, "net_moment_μB_per_formula_unit": 0.0, "site_moments_μB": {"Cu": [0.5, -0.5]}, "with_spin_orbit": {"sizes_of_spin_moments_μB": {"Cu": 0.5}}, "without_it_on_the_same_k_points": {"sizes_of_spin_moments_μB": {"Cu": 0.5}}, "list_of_orders": [{"order": "the ground state's order (spins opposed in all of the Cu–Cu pairs at 3.45 Å, all at 3.99 Å and none at 8.96 Å)", "energy_meV_per_magnetic_atom": -69}, {"order": "spins opposed in all of the Cu–Cu pairs at 3.45 Å, all at 3.99 Å and all at 8.96 Å", "energy_meV_per_magnetic_atom": -69}, {"order": "spins opposed in none of the Cu–Cu pairs at 3.45 Å, all at 3.99 Å and all at 8.96 Å", "energy_meV_per_magnetic_atom": -64}, {"order": "parallel spins (0.2 μB on Cu)", "energy_meV_per_magnetic_atom": 0}]}, "structure": {"cell": {"a": 3.992, "c": 12.382}, "sites": [["Ra", "2g", 0, 0, 0.3061], ["La", "1a", 0, 0, 0], ["Cu", "2h", 0.5, 0.5, 0.1395], ["Ta", "1d", 0.5, 0.5, 0.5], ["O", "2e", 0, 0.5, 0.5], ["O", "2h", 0.5, 0.5, 0.3412], ["O", "4i", 0, 0.5, 0.126]], "relaxed_in": "r²SCAN", "starting_structure": "a guess, made by putting other elements into another crystal's structure, with its cell estimated from like compounds, by learned potentials and a fit to DFT's volumes"}, "ground_state": {"method": "r²SCAN", "program": "dft", "energy_above_hull_meV_per_atom": 0}, "notes_on_the_results": {"notes": ["By their coarse meshes of k-points, the list's energies can be several meV off.", "Spins are opposed in all of the Cu–Cu pairs at 3.45 Å and in all at 3.99 Å. The pairs that O bridges at over 140° are Cu–O–Cu at 3.99 Å (170°), all opposed.", "This is the lowest state found from 12 collinear starts. The list's distances and energies, per Cu, are from rougher runs with fewer k-points, on the structure relaxed from parallel spins. With the two compared states relaxed and with the full k-points, this state lies 68 meV per Cu below the state without moments. The list leaves out further states, from +3.2 up. In the list, the state at 0 is a metal.", "Without a U, the gap in r²SCAN of a compound with moments on an open d shell can be several times too narrow."]}}